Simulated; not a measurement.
{"series": "Core-level shifts of the host's atoms around a guest on a site of Ga next to a vacancy of Ga in wurtzite GaN", "what_changes": "the guest and the charge, and with them at times the shape or the kind of site", "about": "These values are gathered from the members' own records, and the series may have further members that aren't given here. A pair of members is compared in the methods that have both. The methods disagree on it if two put it in opposite orders, each by more than any stated margin, and it's otherwise too close to tell if one is within that margin. Signs are counted likewise. A percentage is null where the mean size is within the margin. Agreement between methods doesn't show that they're right.", "quantities": [{"quantity": "the N 1s shift of any N that is bonded to H, or else of the defect's own N, or else of the one whose bonds it changes most, or if our count of bonds finds none, of the one within 5.5 Å that has the largest initial-state shift, against its own site in the perfect crystal (or, if it's on none, the mean of the sites), in eV", "methods_and_checks": ["Each is a ΔSCF shift in VASP, with a whole core hole, on r²SCAN's structure in a cell of 156 sites, and is positive for a higher binding energy. A small v is a vacancy. This method missed its lab check: r²SCAN's shifts of hosts' atoms were a mean 56% off those measured for the same bonds at surfaces, at interfaces and in films, mostly too large at charged defects and too small at neutral ones, and its shifts of guests were 89% off. That of Si–H in silicon had the wrong sign, and no metal's line was checked."], "members": [{"member": "Al_Ga–v_Ga(-3)", "note": "The N is on or near a site of its own, 1.8 Å from the nearest part of the defect, and has 1 Al at 1.79 Å and 2 Ga at 1.85 Å.", "r²SCAN": -2.73, "HSE06": -2.81, "PBEsol": -2.68}, {"member": "B_Ga–v_Ga(-3)", "note": "The N is on or near a site of its own, 1.5 Å from the nearest part of the defect, and has 1 B at 1.50 Å and 2 Ga at 1.90 Å.", "r²SCAN": -2.22, "HSE06": -2.3, "PBEsol": -2.18}, {"member": "Ge_Ga–v_Ga(-2)", "note": "The N is on or near a site of its own, 1.8 Å from the nearest part of the defect, and has 1 Ge at 1.79 Å and 2 Ga at 1.88 Å.", "r²SCAN": -1.4, "HSE06": -1.45, "PBEsol": -1.39}, {"member": "In_Ga–v_Ga(-3)", "note": "The N is on or near a site of its own, 2.0 Å from the nearest part of the defect, and has 2 Ga at 1.84 Å and 1 In at 2.03 Å.", "r²SCAN": -2.65, "HSE06": -2.71, "PBEsol": -2.57}, {"member": "Sc_Ga–v_Ga(-3)", "note": "The N is on or near a site of its own, 1.9 Å from the nearest part of the defect, and has 2 Ga at 1.84 Å and 1 Sc at 1.93 Å.", "r²SCAN": -2.9, "HSE06": -2.99, "PBEsol": -2.82}, {"member": "Si_Ga–v_Ga(-2)", "note": "The N is on or near a site of its own, 1.7 Å from the nearest part of the defect, and has 1 Si at 1.69 Å and 2 Ga at 1.89 to 1.90 Å.", "r²SCAN": -1.5, "HSE06": -1.55, "PBEsol": -1.49}, {"member": "Sn_Ga–v_Ga(-2)", "note": "The N is on or near a site of its own, 2.0 Å from the nearest part of the defect, and has 2 Ga at 1.87 Å and 1 Sn at 1.96 Å.", "r²SCAN": -1.62, "HSE06": -1.65, "PBEsol": -1.59}], "agreement": {"margin": 0.1, "all methods": {"on_each_member's_sign": {"agree": 7, "disagree": 0}, "on_each_pair's_order": {"agree": 18, "disagree": 0, "too_close_to_tell": 3}}, "HSE06 against r²SCAN": {"on_each_member's_sign": {"agree": 7, "disagree": 0}, "on_each_pair's_order": {"agree": 18, "disagree": 0, "too_close_to_tell": 3}, "mean_difference": -0.0629, "mean_absolute_difference_as_percent_of_the_mean_size": 2.9, "mean_absolute_difference_in_changes_between_members_as_percent_of_their_mean_size": 3.4}, "PBEsol against r²SCAN": {"on_each_member's_sign": {"agree": 7, "disagree": 0}, "on_each_pair's_order": {"agree": 18, "disagree": 0, "too_close_to_tell": 3}, "mean_difference": 0.0429, "mean_absolute_difference_as_percent_of_the_mean_size": 2.0, "mean_absolute_difference_in_changes_between_members_as_percent_of_their_mean_size": 4.6}}}, {"quantity": "the Ga 2p shift of the defect's own Ga, or else of the one whose bonds it changes most, or if our count of bonds finds none, of the one within 5.5 Å that has the largest initial-state shift, against its own site in the perfect crystal (or, if it's on none, the mean of the sites), in eV", "methods_and_checks": ["Each is a ΔSCF shift in VASP, with a whole core hole, on r²SCAN's structure in a cell of 156 sites, and is positive for a higher binding energy. A small v is a vacancy. This method missed its lab check: r²SCAN's shifts of hosts' atoms were a mean 56% off those measured for the same bonds at surfaces, at interfaces and in films, mostly too large at charged defects and too small at neutral ones, and its shifts of guests were 89% off. That of Si–H in silicon had the wrong sign, and no metal's line was checked."], "members": [{"member": "Al_Ga–v_Ga(-3)", "note": "The Ga is on or near a site of its own, 3.1 Å from the nearest part of the defect, and has 4 N at 1.85 to 1.99 Å. It was chosen for its initial-state shift.", "r²SCAN": -1.42, "HSE06": -1.44, "PBEsol": -1.38}, {"member": "In_Ga–v_Ga(-3)", "note": "The Ga is on or near a site of its own, 3.1 Å from the nearest part of the defect, and has 4 N at 1.84 to 1.99 Å. It was chosen for its initial-state shift.", "r²SCAN": -1.47, "HSE06": -1.5, "PBEsol": -1.43}, {"member": "Sc_Ga–v_Ga(-3)", "note": "The Ga is on or near a site of its own, 3.1 Å from the nearest part of the defect, and has 4 N at 1.84 to 2.00 Å. It was chosen for its initial-state shift.", "r²SCAN": -1.39, "HSE06": -1.41, "PBEsol": -1.35}], "agreement": {"margin": 0.1, "all methods": {"on_each_member's_sign": {"agree": 3, "disagree": 0}, "on_each_pair's_order": {"agree": 0, "disagree": 0, "too_close_to_tell": 3}}, "HSE06 against r²SCAN": {"on_each_member's_sign": {"agree": 3, "disagree": 0}, "on_each_pair's_order": {"agree": 0, "disagree": 0, "too_close_to_tell": 3}, "mean_difference": -0.0233, "mean_absolute_difference_as_percent_of_the_mean_size": 1.6, "mean_absolute_difference_in_changes_between_members_as_percent_of_their_mean_size": null}, "PBEsol against r²SCAN": {"on_each_member's_sign": {"agree": 3, "disagree": 0}, "on_each_pair's_order": {"agree": 0, "disagree": 0, "too_close_to_tell": 3}, "mean_difference": 0.04, "mean_absolute_difference_as_percent_of_the_mean_size": 2.8, "mean_absolute_difference_in_changes_between_members_as_percent_of_their_mean_size": null}}}]}